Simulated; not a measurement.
{"formula": "La(SeO3)2", "space_group": "P2_1/c", "property": "Bader charges", "method": {"name": "r²SCAN, with Bader's analysis of the density", "program": "our DFT code", "known_error": "In our tests on over 100 crystals, our DFT code's and VASP's mean charges of an element differed by 0.01 e in the median, and by about 0.3 e at most, in perchlorates, where our DFT code's match a calculation with all the electrons."}, "notes": ["Sites are numbered by element in the order of the structure's list, and are given only where an element's atoms differ by 0.05 e or more.", "A Bader charge is not an oxidation state: in a salt it's usually smaller, and in an alloy it also counts how the atoms share the space.", "Our own script averages the atoms' charges, and gives any maximum of the density on a bond between two like atoms of a non-metal or metalloid to those atoms.", "The remaining notes are on the crystal's structure and ground state.", "r²SCAN can choose the wrong magnetic order, or give one to a crystal that really has none."], "caution": "The crystal's structure or ground state is in some doubt; see the notes after the results.", "structure": {"cell": {"a": 7.302, "b": 11.333, "c": 9.109, "beta": 128.75}, "sites": [["La", "4e", 0.2468, 0.0931, 0.4922], ["Se", "4e", 0.183, 0.7053, 0.9218], ["Se", "4e", 0.2698, 0.0895, 0.0812], ["O", "4e", 0.0068, 0.6003, 0.9142], ["O", "4e", 0.0283, 0.7634, 0.1905], ["O", "4e", 0.1227, 0.0895, 0.1659], ["O", "4e", 0.3881, 0.6065, 0.9642], ["O", "4e", 0.4277, 0.2134, 0.1546], ["O", "4e", 0.4629, 0.5209, 0.6773]], "relaxed_in": "r²SCAN", "starting_structure": "a guess, made by putting other elements into another crystal's structure, and relaxing or resizing it with learned potentials"}, "values": {"mean_charges_e": {"La": 2.31, "Se": 2.23, "O": -1.13}, "charges_of_unlike_sites_e": {"Se1": 2.14, "Se2": 2.32, "O1": -1.2, "O2": -1.12, "O3": -1.1, "O4": -1.2, "O5": -1.08, "O6": -1.06}, "mean_basin_volumes_Å3": {"La": 18.4, "Se": 14.7, "O": 16.2}}, "ground_state": {"method": "r²SCAN", "program": "our DFT code", "energy_above_hull_meV_per_atom": 95, "magnetic_order": "antiferromagnetic"}, "notes_on_the_results": {"notes": ["The remaining notes are on the crystal's structure and ground state.", "Learned potentials relaxed some other structures of this formula and put them higher, and DFT didn't calculate them, so one may still be lower.", "Where a spin is spread over several atoms, as here, the gap in r²SCAN was typically about half of HSE06's in our tests."]}, "run_times": {"this_property": ["Our DFT code, r²SCAN single point with Bader charges (72 atoms, 36 k-points, spin-polarised): 2.9 min on 16 vCPUs (Intel Xeon)."]}}